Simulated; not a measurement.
{"formula": "Ca2GdBiO6", "space_group": "R3", "property": "magnetic ground state among collinear orders", "method": {"name": "r²SCAN", "program": "dft", "known_error": "On compounds whose moments are Gd's in our tests, it told rightly whether a magnet has a net moment or is an antiferromagnet in 74 of 88, and gave a net moment to 14 of the 68 antiferromagnets. Its competing phases and elements may have used any of our builds. Put on one zero, their energies agreed within 0.13 meV per atom in nine of ten, but about one magnetic run in fifty ended in another state."}, "notes": ["The moments are spins alone, and a site's is that within a sphere whose radius is about 0.4 of its atom's shortest bond.", "The values with spin–orbit coupling rest on a further run, with no atom moved and the spins started along c. All the others leave it out.", "The gap in r²SCAN is typically 20 to 30% too narrow, by our tests."], "caution": "Some of these results are doubtful; see the notes after them.", "structure": {"cell": {"a": 5.796, "c": 14.974}, "sites": [["Ca", "3a", 0, 0, 0], ["Ca", "3a", 0, 0, 0.4971], ["Gd", "3a", 0, 0, 0.2203], ["Bi", "3a", 0, 0, 0.713], ["O", "9b", 0.0554, 0.3399, 0.7817], ["O", "9b", 0.0657, 0.6933, 0.2872]], "relaxed_in": "r²SCAN", "starting_structure": "a guess, made by putting other elements into another crystal's structure, and relaxing or resizing it with learned potentials"}, "values": {"magnetic_order": "ferromagnetic", "kind_of_order_is_decided_in_this_method": false, "net_moment_μB_per_formula_unit": 7.0, "magnetisation_T": 0.56, "site_moments_μB": {"Gd": 6.83}, "with_spin_orbit": {"sizes_of_spin_moments_μB": {"Gd": 6.8}, "net_spin_moment_μB_per_formula_unit": 6.97}, "without_it_on_the_same_k_points": {"sizes_of_spin_moments_μB": {"Gd": 6.83}, "net_spin_moment_μB_per_formula_unit": 7.0}, "list_of_orders": [{"order": "parallel spins", "energy_meV_per_magnetic_atom": 0}, {"order": "spins opposed in 2/3 of the Gd–Gd pairs at 5.80 Å and 1/3 at 6.01 Å", "energy_meV_per_magnetic_atom": 0.0}, {"order": "spins opposed in 2/3 of the Gd–Gd pairs at 5.80 Å and 2/3 at 6.01 Å", "energy_meV_per_magnetic_atom": 0.1}, {"order": "spins opposed in none of the Gd–Gd pairs at 5.80 Å and all at 6.01 Å", "energy_meV_per_magnetic_atom": 0.1}]}, "ground_state": {"method": "r²SCAN", "program": "dft", "energy_above_hull_meV_per_atom": 6}, "notes_on_the_results": {"notes": ["By their coarse meshes of k-points, the list's energies can be several meV off.", "The lowest orders that were compared lie within 1 meV per magnetic atom of each other, so in this method the crystal would order only below about 10 K, if at all, unless other pairs of spins couple more strongly.", "The magnetic order is undecided, since the lowest states are too close to rank with confidence. One of them has opposed spins and no net moment, and the values are for another.", "This is the lowest state found from four collinear starts. The list's distances and energies, per Gd, are from rougher runs with fewer k-points, on the structure relaxed from parallel spins. With the full k-points, and relaxed only where that promised a gain, the best other state lies within 0.1 meV per Gd of it. The gap depends on the order: in r²SCAN and on the same k-points, another state, with opposed spins and no net moment, has a gap that is 0.10 eV wider."]}}